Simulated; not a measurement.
{"material": "P2₁/c SrNb₂O₆(011) on P2/c InNbO₄(11-1)", "family": "junctions of semiconductors and insulators", "design": {"substrate": "InNbO4", "film": "SrNb2O6", "fit": 1}, "method": "One abrupt interface between two stoichiometric slabs in vacuum, at 0 K, with the film strained to the substrate. Indices are on the axes of each space group's standard setting. Each crystal was relaxed beforehand in r²SCAN+rVV10 in VASP. The learned potential PET-MAD ranked its faces and endings, and with D3 chose the arrangement, and but for magnetic metals and some other magnets set the film's thinning and inner displacements and each slab's far face, which DFT holds as they are. r²SCAN+rVV10 in our DFT code (PAW, 480 eV, dipole correction) relaxed up to 6 Å on each side of the interface, and the same atoms of each slab alone, for up to three pairs of endings. The values are those of the pair with the highest work of separation less the cost of its two cuts, which is the potential's less what the bare slabs gain in DFT. Band edges are those of the unstrained bulk crystals in HSE06, plus any spin–orbit shift from r²SCAN in VASP, lined up by the atoms' potentials in each slab's middle, and followed to the interface along any field there.", "check_against_measurements": {"summary": "The valence offsets were compared with published measurements on 103 pairs, whatever face was measured, and the conduction offsets on 40, many of them derived from measured gaps. They were 0.91 and 0.93 eV off (root mean square). Half of the valence offsets were within 0.38 eV, but 19 missed by over 1 eV, and the worst by 3.9 eV. Sorted afterwards, those with a face that is said to be made neutral by a partly filled plane, or with a warning of a field, did no better than predicting no change, and those with a gap of over 6 eV were about 1.2 eV off. The work and the dipole are unchecked. About a fifth of the library was added after this comparison: most of its magnets, ordered alloys and semimetals, every crystal of over 24 atoms, and those with Pr, Nd or a noble gas.", "properties": {"valence offset": {"bar": "missed, with a mean error in a change of 0.92 eV, against a bar of 0.35 and 1.76 for predicting no change", "least_change_taken_as_resolved": "0.95 eV"}, "conduction offset": {"bar": "missed, with a mean error in a change of 0.70 eV, against a bar of 0.35 and 1.42 for predicting no change", "least_change_taken_as_resolved": "0.95 eV"}}}, "warnings": ["Only those faces of SrNb₂O₆ that have small cells were tried, so it may have one of lower energy.", "Nothing tests how far the two crystals would react in time, or whether this interface could be grown. Other faces, endings or oxygen contents can give very different values."], "caution": "Some of these results are doubtful; see the notes after them.", "substrate": {"formula": "InNbO4", "space_group": "P2/c", "lattice_lengths_A": [4.849, 5.783, 5.146], "face": "(11-1)", "cells_in_the_ending": 1, "outer_planes_before_relaxing": "O₂, O at 0.4 Å, InNbO₂ at 1.0 Å, InNb at 1.4 Å", "on_the_relaxed_bare_face": "each element's outermost atom lies at a depth of 0.0 Å for O, 0.8 Å for In and 0.9 Å for Nb", "hse06_gap_eV": 4.87, "r2scan_rvv10_gap_without_spin_orbit_coupling_eV": 3.82, "spin_orbit_coupling_included": true, "bare_ionisation_energy_eV": 8.46, "bare_electron_affinity_eV": 3.59}, "film": {"formula": "SrNb2O6", "space_group": "P2_1/c", "lattice_lengths_A": [7.688, 5.586, 11.003], "face": "(011)", "cells_in_the_ending": 1, "outer_planes_before_relaxing": "Sr, SrO₂ at 0.4 Å, O₃ at 1.2 Å, Nb₂O₅ at 1.6 Å (the cut goes through a plane of Sr₂, and leaves it partly filled, with Sr)", "on_the_relaxed_bare_face": "each element's outermost atom lies at a depth of 0.0 Å for O, 0.0 Å for Sr and 1.3 Å for Nb", "note": "The lattice lengths are the unstrained crystal's, and the bare levels the strained film's.", "hse06_gap_eV": 4.51, "r2scan_rvv10_gap_without_spin_orbit_coupling_eV": 3.51, "spin_orbit_coupling_included": true, "bare_ionisation_energy_eV": 6.39, "bare_electron_affinity_eV": 1.88}, "fit": "1 cell of SrNb₂O₆(011) on 2 of InNbO₄(11-1), with [100] along [011], in 95.2 Å² and 288 atoms; the film is strained by +4.1% and −3.6% in the plane and +0.0% along its normal", "values": {"valence_offset_eV": 0.58, "conduction_offset_eV": 0.22, "work_of_separation_J_per_m2": 0.81, "shortest_distance_across_A": 2.19, "interface_dipole_eV": -1.49, "alignment": "staggered (type II), with the lower conduction edge in InNbO₄ and the higher valence edge in SrNb₂O₆"}, "standard_errors": {"valence_offset_eV": 0.07, "conduction_offset_eV": 0.07, "shortest_distance_across_A": 0.02}, "definitions": {"valence_offset_eV": "The film's valence edge less the substrate's.", "conduction_offset_eV": "The film's conduction edge less the substrate's.", "work_of_separation_J_per_m2": "The energy to part the interface into two relaxed slabs, with the film still strained.", "shortest_distance_across_A": "The shortest distance between an atom of the substrate and one of the film.", "interface_dipole_eV": "How far joining raises the film's levels against the substrate's, from where a common vacuum level puts them.", "standard_errors": "Rough allowances for tied endings, a field in a slab, charge in r²SCAN's bands or a semimetal's gap on the k-mesh. They aren't statistical, and leave out the method's own error."}, "search": ["the learned potential PET-MAD, with D3's dispersion, relaxed 32 placings of 2 pairs of endings, and has a work of separation of 0.82 J/m² for this one", "InNbO₄ ends, before relaxing and in one cell of its face, in O₂, O at 0.4 Å, InNbO₂ at 1.0 Å, InNb at 1.4 Å", "SrNb₂O₆ ends, before relaxing and in one cell of its face, in Sr, SrO₂ at 0.4 Å, O₃ at 1.2 Å, Nb₂O₅ at 1.6 Å (the cut goes through a plane of Sr₂, and leaves it partly filled, with Sr)"], "other_endings": ["in the same DFT with SrNb₂O₆ ending in another arrangement of the same planes, which ranks 0.02 J/m² behind: valence offset +0.72 eV, conduction offset +0.36 eV, dipole −1.49 eV and work of separation 0.82 J/m², with a bare ionisation energy of 6.25 eV for SrNb₂O₆ and O–In nearest across (its joined cell's furthest atom, of Sr, moved 0.74 Å)", "another pair of endings ties with the first, in this ranking or in the potential's alone, so its values could have come first"], "bonding": "shortest distance across 2.19 Å (O–In, the film's atom first); contacts within 1.17 times their covalent radii and 0.7 Å of both atoms' shortest: O–In 2.1 per nm² at 2.19–2.24 Å, Nb–O 1.1 per nm² at 2.21 Å, O–Nb 1.1 per nm² at 2.23 Å, Sr–O 4.2 per nm² at 2.45–2.65 Å", "structure": {"cell_A": [[-3.716, 6.792, 0.0], [-10.3, -6.792, 0.0], [0.0, 0.0, 51.2]], "symbols": "O O O Nb In O O In Nb O O O O O O Nb In O O In Nb O O O O O O Nb In O O In Nb O O O O O O Nb In O O In Nb O O O O O O Nb In O O In Nb O O O O O O Nb In O O In Nb O O O O O O Nb In O O In Nb O O O O O O Nb In O O In Nb O O O O O O Nb In O O In Nb O O O O O O Nb In O O In Nb O O O O O O Nb In O O In Nb O O O O O O Nb In O O In Nb O O O Sr O Sr O O O O O O O Nb Nb O O Nb O Nb O O Nb O Nb O O Nb Nb O O O O O O O Sr O Sr Sr O Sr O O O O O O O Nb Nb O O Nb O Nb O O Nb O Nb O O Nb Nb O O O O O O O Sr O Sr Sr O Sr O O O O O O O Nb Nb O O Nb O Nb O O Nb O Nb O O Nb Nb O O O O O O O Sr O Sr Sr O Sr O O O O O O O Nb Nb O O Nb O Nb O O Nb O Nb O O Nb Nb O O O O O O O Sr O Sr", "substrate_atoms": 144, "positions_from_the_learned_potential_A": [[-5.03, 0.88, 6.66], [-2.35, 0.94, 6.78], [-10.25, -3.82, 6.9], [-10.55, -0.19, 7.62], [-1.93, 2.92, 7.49], [-4.0, 3.46, 7.47], [-12.03, -1.65, 7.48], [-3.72, 5.56, 8.03], [-5.54, 2.26, 7.78], [-9.14, -1.3, 8.36], [-10.15, -6.03, 8.68], [-4.04, 0.9, 9.01], [-1.71, 2.72, 9.6], [-9.23, -3.97, 9.73], [-3.56, 4.84, 10.05], [-10.55, -5.4, 10.51], [-8.95, -2.05, 10.52], [-11.03, -1.51, 10.66], [-1.68, 0.17, 10.81], [-3.76, 0.68, 11.05], [-12.42, -2.74, 10.99], [-5.88, 0.58, 11.5], [-3.56, 2.64, 11.75], [-11.04, -4.05, 11.91], [-8.71, -2.22, 12.65], [-2.6, 4.67, 12.81], [-10.57, -0.06, 13.07], [-4.01, 3.24, 13.58], [-12.66, -0.17, 13.59], [-0.74, 0.35, 13.72], [-5.43, 2.04, 13.87], [-10.8, -4.24, 14.0], [-9.16, -0.86, 14.02], [-2.59, 2.44, 14.53], [-10.57, -2.29, 14.78], [-4.45, 4.6, 14.95], [-12.43, -0.35, 15.68], [-9.6, -0.25, 15.85], [-10.57, -4.98, 16.1], [-11.02, -1.68, 16.61], [-2.36, 1.7, 16.62], [-4.45, 2.21, 16.76], [-12.43, -2.89, 16.9], [-4.22, 4.42, 17.04], [-5.87, 1.01, 17.05], [-9.6, -2.49, 17.56], [-7.28, -0.42, 17.82], [-11.46, -0.32, 17.98], [-2.1, 1.5, 18.67], [-9.6, -5.17, 18.87], [-4.0, 3.71, 19.08], [-0.74, 0.17, 19.6], [-9.36, -3.23, 19.69], [-11.43, -2.68, 19.81], [-9.15, -1.03, 19.99], [-11.19, -0.48, 20.07], [-2.57, 2.89, 20.0], [-13.29, -0.6, 20.54], [-3.98, 1.45, 20.69], [-1.14, 1.55, 20.93], [-9.11, -3.4, 21.83], [-3.01, 3.47, 21.8], [-11.01, -1.3, 22.37], [-4.43, 1.95, 22.56], [-13.13, -1.38, 22.52], [-8.15, -1.14, 23.38], [-5.94, 0.84, 22.95], [-0.92, 1.25, 22.97], [-9.73, -2.36, 23.28], [-2.99, 1.2, 23.42], [-11.12, -3.66, 23.79], [-4.71, 3.38, 23.74], [-12.04, 0.88, 6.66], [-9.36, 0.94, 6.78], [-6.95, 2.97, 6.9], [-3.54, -0.19, 7.62], [-8.94, 2.92, 7.49], [-7.29, -3.33, 7.47], [-5.02, -1.65, 7.48], [-7.01, -1.23, 8.03], [-8.83, -4.53, 7.78], [-2.13, -1.3, 8.36], [-6.86, 0.76, 8.68], [-11.05, 0.9, 9.01], [-8.72, 2.72, 9.6], [-5.93, 2.82, 9.73], [-6.86, -1.95, 10.05], [-7.26, 1.39, 10.51], [-5.66, 4.74, 10.52], [-4.02, -1.51, 10.66], [-8.69, 0.17, 10.81], [-10.77, 0.68, 11.05], [-5.42, -2.74, 10.99], [-12.88, 0.58, 11.5], [-6.86, -4.15, 11.75], [-7.75, 2.74, 11.91], [-5.42, 4.57, 12.65], [-5.89, -2.12, 12.81], [-3.57, -0.06, 13.07], [-7.3, -3.55, 13.58], [-5.65, -0.17, 13.59], [-7.74, 0.35, 13.72], [-8.72, -4.76, 13.87], [-7.51, 2.55, 14.0], [-2.15, -0.86, 14.02], [-9.6, 2.44, 14.53], [-3.56, -2.29, 14.78], [-7.75, -2.19, 14.95], [-5.42, -0.35, 15.68], [-2.6, -0.25, 15.85], [-7.28, 1.81, 16.1], [-4.01, -1.68, 16.61], [-9.37, 1.7, 16.62], [-7.74, -4.58, 16.76], [-5.43, -2.89, 16.9], [-7.51, -2.37, 17.04], [-9.16, -5.78, 17.05], [-6.31, 4.31, 17.56], [-3.99, 6.37, 17.82], [-4.45, -0.32, 17.98], [-9.16, 1.54, 18.77], [-6.34, 1.59, 18.88], [-7.29, -3.14, 19.19], [-7.73, 0.19, 19.7], [-6.13, 3.56, 19.51], [-4.49, -2.74, 19.84], [-2.14, -1.03, 19.96], [-4.28, -0.54, 20.07], [-9.62, 2.84, 20.19], [-6.36, -0.64, 20.66], [-11.02, 1.42, 20.95], [-8.21, 1.49, 21.12], [-5.86, 3.33, 21.52], [-6.34, -3.31, 22.08], [-3.96, -1.15, 22.15], [-7.68, -4.83, 22.87], [-6.0, -1.35, 22.91], [-4.8, 5.92, 23.09], [-12.85, 0.68, 23.06], [-7.92, 1.56, 23.29], [-6.27, 4.55, 22.87], [-9.95, 1.24, 23.7], [-7.5, 3.6, 23.77], [-8.51, -3.81, 24.31], [-3.73, 6.76, 44.49], [-7.61, -3.17, 44.54], [-8.99, 3.28, 44.26], [-9.68, 0.86, 44.51], [-6.67, 4.81, 44.03], [-10.01, -4.58, 43.64], [-12.01, -0.77, 43.63], [-5.43, -1.12, 43.31], [-7.08, 2.1, 43.34], [-9.49, -1.69, 42.99], [-3.56, -0.31, 43.24], [-5.38, 3.22, 43.22], [-4.08, 4.57, 43.38], [-1.96, 0.66, 43.34], [-10.38, 0.06, 43.1], [-4.43, 1.6, 43.48], [-8.6, -3.42, 43.09], [-1.96, 3.36, 42.33], [-11.23, 1.79, 42.41], [-11.16, -4.84, 41.89], [-8.59, 3.51, 41.7], [-12.9, -1.58, 41.82], [-7.45, -2.31, 41.54], [-8.99, 0.6, 41.56], [-7.62, 1.81, 41.49], [-5.83, -1.51, 41.46], [-13.89, 0.04, 41.78], [-5.71, 3.24, 41.43], [-3.65, -0.59, 41.45], [-11.38, -0.87, 41.07], [-9.77, -3.9, 41.11], [-6.24, 0.39, 41.13], [-3.28, 4.33, 40.25], [-4.24, 1.7, 40.15], [-1.76, 1.49, 40.25], [-9.32, -1.6, 39.96], [-11.83, 1.37, 39.98], [-5.3, -1.76, 39.52], [-6.48, 4.82, 39.53], [-7.49, 2.22, 39.53], [-4.48, 6.15, 38.77], [-7.73, -3.23, 38.64], [-9.87, 0.62, 38.63], [-3.29, 0.34, 38.38], [-4.86, 3.3, 38.38], [-7.4, -0.42, 38.34], [-1.27, 1.09, 38.31], [-3.11, 4.58, 38.27], [-12.15, -0.79, 38.16], [-9.89, -4.84, 38.16], [-8.16, 1.24, 38.01], [-2.09, 3.06, 37.96], [-6.26, -2.2, 37.94], [-9.9, -2.02, 37.47], [-9.03, 3.11, 37.36], [-8.96, -3.5, 36.9], [-6.55, 4.81, 36.86], [-10.78, -0.15, 36.82], [-5.33, -0.86, 36.68], [-6.78, 1.88, 36.68], [-5.52, 3.3, 36.57], [-3.65, 0.0, 36.52], [-11.54, 1.52, 36.49], [-3.78, 4.59, 36.45], [-1.62, 0.74, 36.46], [-9.06, 0.47, 36.21], [-7.49, -2.47, 36.19], [-4.15, 1.73, 36.07], [-11.37, -1.11, 35.29], [-2.13, 3.08, 35.27], [-9.89, -3.83, 35.28], [-7.09, -0.21, 34.92], [-9.72, 2.69, 34.93], [-3.21, -0.49, 34.57], [-4.39, 6.19, 34.58], [-5.45, 3.58, 34.56], [-12.67, 0.74, 33.79], [-5.61, -1.85, 33.66], [-7.75, 2.0, 33.65], [-1.17, 1.72, 33.4], [-2.74, 4.68, 33.4], [-5.28, 0.96, 33.36], [-9.45, -4.33, 33.33], [-11.3, -0.84, 33.29], [-10.04, 0.59, 33.18], [-7.78, -3.46, 33.18], [-6.04, 2.62, 33.03], [-10.27, -2.35, 32.98], [-4.14, -0.83, 32.96], [-7.78, -0.64, 32.49], [-6.91, 4.49, 32.38], [-6.84, -2.12, 31.92], [-4.43, 6.19, 31.88], [-8.66, 1.23, 31.84], [-3.21, 0.52, 31.7], [-4.66, 3.26, 31.7], [-3.4, 4.68, 31.59], [-1.53, 1.38, 31.54], [-9.42, 2.89, 31.51], [-11.96, -0.83, 31.47], [-9.81, -4.67, 31.48], [-6.95, 1.85, 31.23], [-5.37, -1.09, 31.21], [-2.03, 3.11, 31.09], [-9.37, 0.24, 30.39], [-10.33, -2.38, 30.24], [-7.83, -2.57, 30.37], [-5.02, 1.08, 29.85], [-7.53, 4.09, 29.9], [-1.05, 0.98, 29.59], [-12.56, 0.77, 29.66], [-3.23, 4.96, 29.61], [-10.52, 2.11, 28.82], [-3.35, -0.4, 28.66], [-5.46, 3.35, 28.81], [-9.32, -3.78, 28.17], [-11.0, -0.78, 28.38], [-2.9, 2.46, 28.08], [-7.26, -2.84, 28.41], [-9.15, 0.67, 28.43], [-7.74, 1.89, 28.35], [-5.65, -1.98, 28.25], [-3.92, 4.07, 28.06], [-8.22, -1.01, 28.27], [-1.93, 0.57, 27.94], [-5.62, 0.61, 27.32], [-4.56, 5.93, 27.51], [-4.5, -0.84, 26.67], [-12.26, 0.86, 26.27], [-6.49, 2.48, 26.79], [-11.02, -4.93, 26.48], [-12.7, -2.0, 26.58], [-11.27, -0.8, 26.56], [-9.31, -4.2, 26.33], [-7.35, 4.18, 26.79], [-9.66, 0.54, 26.63], [-7.55, -3.09, 26.57], [-4.85, 3.25, 26.36], [-3.08, 0.27, 26.19], [-10.07, -1.95, 25.52], [-7.24, 1.6, 25.37], [-7.78, -0.78, 25.79], [-5.42, -1.14, 25.07], [-2.75, 2.67, 25.36]], "relaxed_positions_A": [[-5.03, 0.88, 6.66], [-2.35, 0.94, 6.78], [-10.25, -3.82, 6.9], [-10.55, -0.19, 7.62], [-1.93, 2.92, 7.49], [-4.0, 3.46, 7.47], [-12.03, -1.65, 7.48], [-3.72, 5.56, 8.03], [-5.54, 2.26, 7.78], [-9.14, -1.3, 8.36], [-10.15, -6.03, 8.68], [-4.04, 0.9, 9.01], [-1.71, 2.72, 9.6], [-9.23, -3.97, 9.73], [-3.56, 4.84, 10.05], [-10.55, -5.4, 10.51], [-8.95, -2.05, 10.52], [-11.03, -1.51, 10.66], [-1.68, 0.17, 10.81], [-3.76, 0.68, 11.05], [-12.42, -2.74, 10.99], [-5.88, 0.58, 11.5], [-3.56, 2.64, 11.75], [-11.04, -4.05, 11.91], [-8.71, -2.22, 12.65], [-2.6, 4.67, 12.81], [-10.57, -0.06, 13.07], [-4.01, 3.24, 13.58], [-12.66, -0.17, 13.59], [-0.74, 0.35, 13.72], [-5.43, 2.04, 13.87], [-10.8, -4.24, 14.0], [-9.16, -0.86, 14.02], [-2.59, 2.44, 14.53], [-10.57, -2.29, 14.78], [-4.45, 4.6, 14.95], [-12.43, -0.35, 15.68], [-9.6, -0.25, 15.85], [-10.57, -4.98, 16.1], [-11.02, -1.68, 16.61], [-2.36, 1.7, 16.62], [-4.45, 2.21, 16.76], [-12.43, -2.89, 16.9], [-4.22, 4.42, 17.04], [-5.87, 1.01, 17.05], [-9.6, -2.49, 17.56], [-7.28, -0.42, 17.82], [-11.46, -0.32, 17.98], [-2.09, 1.5, 18.67], [-9.59, -5.17, 18.87], [-3.99, 3.71, 19.08], [-0.73, 0.18, 19.61], [-9.35, -3.24, 19.72], [-11.42, -2.69, 19.81], [-9.14, -1.04, 20.0], [-11.19, -0.48, 20.08], [-2.57, 2.89, 20.0], [-13.29, -0.61, 20.55], [-3.97, 1.45, 20.69], [-1.12, 1.56, 20.94], [-9.1, -3.4, 21.85], [-3.01, 3.46, 21.8], [-11.02, -1.31, 22.38], [-4.43, 1.94, 22.56], [-13.14, -1.39, 22.53], [-8.14, -1.13, 23.38], [-5.94, 0.84, 22.94], [-0.91, 1.24, 22.99], [-9.73, -2.34, 23.32], [-3.0, 1.21, 23.43], [-11.11, -3.67, 23.81], [-4.73, 3.37, 23.75], [-12.04, 0.88, 6.66], [-9.36, 0.94, 6.78], [-6.95, 2.97, 6.9], [-3.54, -0.19, 7.62], [-8.94, 2.92, 7.49], [-7.29, -3.33, 7.47], [-5.02, -1.65, 7.48], [-7.01, -1.23, 8.03], [-8.83, -4.53, 7.78], [-2.13, -1.3, 8.36], [-6.86, 0.76, 8.68], [-11.05, 0.9, 9.01], [-8.72, 2.72, 9.6], [-5.93, 2.82, 9.73], [-6.86, -1.95, 10.05], [-7.26, 1.39, 10.51], [-5.66, 4.74, 10.52], [-4.02, -1.51, 10.66], [-8.69, 0.17, 10.81], [-10.77, 0.68, 11.05], [-5.42, -2.74, 10.99], [-12.88, 0.58, 11.5], [-6.86, -4.15, 11.75], [-7.75, 2.74, 11.91], [-5.42, 4.57, 12.65], [-5.89, -2.12, 12.81], [-3.57, -0.06, 13.07], [-7.3, -3.55, 13.58], [-5.65, -0.17, 13.59], [-7.74, 0.35, 13.72], [-8.72, -4.76, 13.87], [-7.51, 2.55, 14.0], [-2.15, -0.86, 14.02], [-9.6, 2.44, 14.53], [-3.56, -2.29, 14.78], [-7.75, -2.19, 14.95], [-5.42, -0.35, 15.68], [-2.6, -0.25, 15.85], [-7.28, 1.81, 16.1], [-4.01, -1.68, 16.61], [-9.37, 1.7, 16.62], [-7.74, -4.58, 16.76], [-5.43, -2.89, 16.9], [-7.51, -2.37, 17.04], [-9.16, -5.78, 17.05], [-6.31, 4.31, 17.56], [-3.99, 6.37, 17.82], [-4.45, -0.32, 17.98], [-9.16, 1.53, 18.77], [-6.33, 1.59, 18.88], [-7.28, -3.14, 19.19], [-7.72, 0.19, 19.71], [-6.12, 3.56, 19.52], [-4.49, -2.74, 19.83], [-2.13, -1.03, 19.97], [-4.27, -0.55, 20.08], [-9.62, 2.84, 20.19], [-6.35, -0.64, 20.65], [-11.02, 1.42, 20.94], [-8.2, 1.5, 21.12], [-5.87, 3.32, 21.54], [-6.32, -3.31, 22.07], [-3.96, -1.15, 22.14], [-7.69, -4.82, 22.86], [-5.98, -1.36, 22.93], [-4.8, 5.92, 23.1], [-12.84, 0.68, 23.06], [-7.92, 1.57, 23.3], [-6.27, 4.55, 22.89], [-9.95, 1.26, 23.67], [-7.53, 3.62, 23.78], [-8.5, -3.79, 24.3], [-3.72, 6.77, 44.5], [-7.6, -3.17, 44.54], [-8.98, 3.28, 44.27], [-9.67, 0.87, 44.52], [-6.67, 4.81, 44.04], [-10.0, -4.57, 43.65], [-12.01, -0.76, 43.63], [-5.42, -1.12, 43.32], [-7.08, 2.1, 43.34], [-9.48, -1.68, 43.0], [-3.55, -0.3, 43.25], [-5.37, 3.23, 43.23], [-4.07, 4.57, 43.39], [-1.95, 0.66, 43.35], [-10.37, 0.07, 43.11], [-4.42, 1.61, 43.48], [-8.59, -3.41, 43.09], [-1.95, 3.36, 42.34], [-11.22, 1.8, 42.42], [-11.15, -4.84, 41.9], [-8.58, 3.51, 41.71], [-12.89, -1.57, 41.83], [-7.44, -2.31, 41.54], [-8.98, 0.61, 41.57], [-7.62, 1.81, 41.5], [-5.82, -1.51, 41.47], [-13.89, 0.05, 41.79], [-5.71, 3.25, 41.44], [-3.64, -0.58, 41.46], [-11.37, -0.86, 41.08], [-9.76, -3.89, 41.12], [-6.23, 0.39, 41.13], [-3.27, 4.34, 40.26], [-4.23, 1.71, 40.16], [-1.75, 1.5, 40.26], [-9.31, -1.59, 39.96], [-11.82, 1.37, 39.99], [-5.29, -1.76, 39.53], [-6.47, 4.83, 39.54], [-7.49, 2.22, 39.54], [-4.48, 6.16, 38.77], [-7.72, -3.22, 38.65], [-9.86, 0.63, 38.64], [-3.28, 0.35, 38.39], [-4.85, 3.31, 38.39], [-7.39, -0.42, 38.35], [-1.26, 1.09, 38.32], [-3.11, 4.58, 38.28], [-12.14, -0.78, 38.17], [-9.89, -4.84, 38.16], [-8.15, 1.25, 38.02], [-2.08, 3.07, 37.97], [-6.25, -2.2, 37.94], [-9.89, -2.01, 37.48], [-9.02, 3.12, 37.37], [-8.95, -3.49, 36.91], [-6.54, 4.82, 36.87], [-10.77, -0.15, 36.83], [-5.32, -0.85, 36.68], [-6.77, 1.88, 36.68], [-5.51, 3.31, 36.57], [-3.64, 0.01, 36.53], [-11.53, 1.52, 36.5], [-3.77, 4.59, 36.46], [-1.61, 0.75, 36.46], [-9.06, 0.48, 36.22], [-7.48, -2.46, 36.2], [-4.14, 1.74, 36.08], [-11.36, -1.11, 35.3], [-2.12, 3.08, 35.28], [-9.88, -3.83, 35.29], [-7.08, -0.2, 34.93], [-9.72, 2.69, 34.94], [-3.2, -0.48, 34.58], [-4.38, 6.2, 34.59], [-5.44, 3.59, 34.57], [-12.66, 0.75, 33.79], [-5.6, -1.84, 33.67], [-7.74, 2.0, 33.66], [-1.17, 1.73, 33.41], [-2.73, 4.68, 33.41], [-5.27, 0.96, 33.37], [-9.44, -4.32, 33.34], [-11.29, -0.83, 33.3], [-10.03, 0.6, 33.18], [-7.77, -3.46, 33.18], [-6.03, 2.63, 33.04], [-10.27, -2.34, 32.99], [-4.14, -0.82, 32.96], [-7.78, -0.63, 32.5], [-6.9, 4.49, 32.39], [-6.83, -2.11, 31.93], [-4.42, 6.2, 31.89], [-8.66, 1.23, 31.85], [-3.2, 0.53, 31.7], [-4.65, 3.26, 31.7], [-3.39, 4.69, 31.59], [-1.52, 1.39, 31.55], [-9.41, 2.9, 31.52], [-11.95, -0.82, 31.48], [-9.8, -4.66, 31.48], [-6.94, 1.86, 31.24], [-5.36, -1.08, 31.22], [-2.02, 3.12, 31.1], [-9.35, 0.24, 30.39], [-10.33, -2.37, 30.25], [-7.81, -2.56, 30.37], [-5.02, 1.08, 29.86], [-7.53, 4.09, 29.92], [-1.06, 0.98, 29.59], [-12.57, 0.77, 29.66], [-3.23, 4.96, 29.61], [-10.53, 2.11, 28.82], [-3.36, -0.4, 28.64], [-5.46, 3.34, 28.8], [-9.33, -3.76, 28.17], [-11.0, -0.75, 28.38], [-2.91, 2.46, 28.09], [-7.26, -2.85, 28.41], [-9.15, 0.67, 28.43], [-7.75, 1.89, 28.35], [-5.66, -1.97, 28.25], [-3.92, 4.08, 28.06], [-8.22, -1.01, 28.26], [-1.91, 0.58, 27.93], [-5.62, 0.62, 27.33], [-4.54, 5.94, 27.5], [-4.49, -0.82, 26.69], [-12.28, 0.87, 26.26], [-6.49, 2.5, 26.8], [-11.03, -4.92, 26.51], [-12.67, -2.0, 26.59], [-11.27, -0.77, 26.56], [-9.32, -4.18, 26.32], [-7.35, 4.18, 26.81], [-9.66, 0.54, 26.62], [-7.57, -3.1, 26.56], [-4.84, 3.27, 26.36], [-3.07, 0.27, 26.18], [-10.07, -1.93, 25.48], [-7.24, 1.6, 25.38], [-7.76, -0.78, 25.81], [-5.4, -1.13, 25.08], [-2.76, 2.67, 25.38]], "largest_force_eV_per_A": 0.012}, "notes_on_the_results": {"warnings": ["SrNb₂O₆'s bare levels, and so the dipole, are those of its partly filled plane, and may be far from a real surface's. So may the line-up, where the crystals hardly bond."]}, "run_times": ["structure search with the learned potential PET-MAD and D3 (288 atoms): 1,162 s on 16 vCPUs (AMD EPYC).", "r²SCAN+rVV10 potentials and edges of a bulk crystal in our DFT code, 2 runs (12 to 36 atoms): 7 to 17 s each on 16 vCPUs (AMD EPYC).", "HSE06 band edges of a bulk crystal in our DFT code (12 atoms): 10 s on 16 vCPUs (AMD EPYC).", "HSE06 band edges of a bulk crystal in our DFT code (36 atoms): 12 s on 60 vCPUs (AMD EPYC).", "r²SCAN+rVV10 relaxation of a slab in our DFT code, 5 runs (144 to 288 atoms): 146 to 2,047 s each on 16 vCPUs (Intel Xeon).", "r²SCAN+rVV10 single point of a slab in our DFT code, 2 runs (288 atoms): 284 to 296 s each on 60 vCPUs (Intel Xeon).", "r²SCAN+rVV10 single point of a slab in our DFT code, 3 runs (144 atoms): 79 to 174 s each on 16 vCPUs (AMD EPYC, Intel Xeon)."]}